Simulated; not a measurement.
{"formula": "Fr2NaRhF6", "space_group": "Fm-3m", "property": "relaxed structure and formation energy", "method": {"name": "r²SCAN", "program": "dft", "known_error": "On oxides and halides in our tests, it missed measured formation enthalpies by 0.07 eV per atom and volumes by 1% on average."}, "notes": ["A learned potential took the relaxation's first steps, and DFT finished it. No distortion of lower symmetry was looked for, except any that an order of spins or orbitals brings, so the crystal may be unstable against one.", "The values with spin–orbit coupling rest on a further run, with no atom moved. All the others leave it out.", "The hull is built from a list of measured and predicted phases of these elements, in the same method. Most of those were relaxed by a learned potential and then loosely by DFT, which in a few left the potential's cell as it was.", "The formation energy is relative to bcc Fr (a calculated form, as the solid has never been made), bcc Na, fcc Rh and F₂ molecules.", "Our list of phases has no other structure of this formula, so none was compared.", "Nearly all the compounds of Fr from which the hull is built are copies of like elements' compounds, so a missing competing phase is likelier than usual.", "Francium has no stable isotope, so this crystal is radioactive.", "In our tests on compounds of Rh, Ir, Pd, Pt or Au with oxygen or a halogen, the gap in r²SCAN was typically 30 to 50% narrower than HSE06's, which may itself be too wide.", "With spin–orbit coupling a gap in r²SCAN is usually too narrow, so it needn't be nearer the real one than the gap without."], "structure": {"cell": {"a": 8.871}, "sites": [["Fr", "8c", 0.25, 0.25, 0.25], ["Na", "4a", 0, 0, 0], ["Rh", "4b", 0.5, 0.5, 0.5], ["F", "24e", 0.2738, 0, 0]], "relaxed_in": "r²SCAN", "before_relaxation": {"source": "a guess, made by putting other elements into another crystal's structure, with its cell estimated from like compounds, by learned potentials and a fit to DFT's volumes", "space_group": "Fm-3m", "cell": {"a": 8.85}, "sites": [["Fr", "8c", 0.25, 0.25, 0.25], ["Na", "4a", 0, 0, 0], ["Rh", "4b", 0.5, 0.5, 0.5], ["F", "24e", 0.2705, 0, 0]]}}, "values": {"formation_energy_eV_per_atom": -2.593, "energy_above_hull_meV_per_atom": 0, "band_gap_eV": 2.51, "gap_is_direct": true, "least_direct_gap_eV": 2.51, "density_g_per_cm3": 6.53, "volume_Å3_per_atom": 17.45, "magnetic_order": "none", "formation_energy_with_spin_orbit_eV_per_atom": -2.595, "band_gap_with_spin_orbit_eV": 2.41, "least_direct_gap_with_spin_orbit_eV": 2.41, "dimensions_of_bonding": 3, "is_polar": false, "nearest_neighbours_Å": {"Rh–F": 2.01, "Na–F": 2.43, "Fr–F": 3.14}, "neighbours": {"Fr": "12 F at 3.14 Å [FrF₁₂ cuboctahedron]", "Na": "6 F at 2.43 Å [NaF₆ octahedron]", "Rh": "6 F at 2.01 Å [RhF₆ octahedron]", "F": "1 Rh at 2.01 Å, 1 Na at 2.43 Å and 4 Fr at 3.14 Å"}, "shortest_distances_of_other_pairs_Å": {"Fr–Na": 3.84, "Fr–Rh": 3.84}, "lowest_mixture_of_other_formulas": [{"formula": "Fr3RhF6", "space_group": "C2/m", "share_of_atoms": 0.667, "formation_energy_eV_per_atom": -2.554, "structure_is_by_analogy": true}, {"formula": "Na3RhF6", "space_group": "P2_1/c", "share_of_atoms": 0.333, "formation_energy_eV_per_atom": -2.582, "structure_is_by_analogy": true}], "energy_above_that_mixture_meV_per_atom": -30}, "notes_on_the_results": {"notes": ["Through its 6 F, Na shares corners with 6 Rh. Through its 6 F, Rh shares corners with 6 Na. That count leaves out Fr.", "The relaxed crystal is itself among the listed phases, one built by analogy with a form of Cs₂NaRhF₆.", "No moments survive from a start with parallel spins.", "The band gap is direct, at X."]}, "run_times": {"relaxation_and_ground_state": ["The learned potential PET-MAD, first guess at the structure, which DFT may not use (10 atoms): 20 s on 4 vCPUs (AMD EPYC).", "r²SCAN single point, 3 runs (10 atoms): from 5 s (6×6×6 k-mesh) to 25 s (4×4×4 k-mesh, spin-polarised) on 4 vCPUs, summing to 38 s.", "r²SCAN relaxation (10 atoms, 4×4×4 k-mesh, 4 steps): 32 s on 4 vCPUs (Intel Xeon).", "r²SCAN single point with band energies, 3 runs (10 atoms, 4×4×4 k-mesh): from 3 s to 8 s (both of those: bands at 11 k-points) on 4 vCPUs, summing to 17 s.", "r²SCAN+SOC single point with band energies (10 atoms, 4×4×4 k-mesh, bands at 7 k-points): 20 s on 4 vCPUs (AMD EPYC).", "r²SCAN+SOC single point with band energies (10 atoms, 4×4×4 k-mesh, with a search for the band edges over many further k-points): 23 s on 16 vCPUs (AMD EPYC).", "Together these used 15 vCPU-minutes."]}}